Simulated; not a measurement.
{"formula": "Ca5Ir2Bi", "space_group": "I4/mcm", "property": "Bader charges", "method": {"name": "r²SCAN, with Bader's analysis of the density", "program": "our DFT code", "known_error": "In our tests on over 100 crystals, our DFT code's and VASP's mean charges of an element differed by 0.01 e in the median, and by about 0.3 e at most, in perchlorates, where our DFT code's match a calculation with all the electrons."}, "notes": ["A Bader charge is not an oxidation state: in a salt it's usually smaller, and in an alloy it also counts how the atoms share the space.", "Our own script averages the atoms' charges, and gives any maximum of the density on a bond between two like atoms of a non-metal or metalloid to those atoms.", "Electrons between the atoms, as in an electride, count as an atom's unless the density has a maximum there.", "The values leave out spin–orbit coupling."], "structure": {"cell": {"a": 7.712, "c": 14.89}, "sites": [["Ca", "4c", 0, 0, 0], ["Ca", "16l", 0.1753, 0.6753, 0.1275], ["Ir", "8h", 0.3823, 0.8823, 0], ["Bi", "4a", 0, 0, 0.25]], "relaxed_in": "r²SCAN", "starting_structure": "a guess, made by putting other elements into another crystal's structure, and relaxing or resizing it with learned potentials"}, "values": {"mean_charges_e": {"Ca": 1.29, "Ir": -2.16, "Bi": -2.15}, "mean_basin_volumes_Å3": {"Ca": 16.2, "Ir": 39.0, "Bi": 62.4}}, "ground_state": {"method": "r²SCAN", "program": "our DFT code", "energy_above_hull_meV_per_atom": 3, "magnetic_order": "none"}, "run_times": {"this_property": ["Our DFT code, r²SCAN single point with Bader charges (16 atoms, 200 k-points): 41 s on 4 vCPUs (AMD EPYC)."]}}